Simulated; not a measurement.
{"film": "amorphous In–Zn oxide (In:Zn = 1:2)", "defect": "an oxygen vacancy", "series": "Oxygen vacancies in amorphous In–Zn oxide (In:Zn = 1:2), from site to site", "method": "Plane-wave PAW DFT in our DFT code, at the one k-point (¼, ¼, ¼) and at the film's own fixed lattice. r²SCAN found the structures, with the middle of a smooth cutoff at 330 eV in the searches and then at 540 eV. HSE06, DD-PBE0 and HISS are single points at those structures, at 510 eV. DD-PBE0 has 1/ε∞ = 0.249 of exact exchange, by the film's calculated ε∞, and HISS is a double range-separated hybrid. An even number of electrons was relaxed without spin, and then tested for a lower magnetic state in r²SCAN, but in the hybrids only at saddles with a narrow gap. \"HSE06, relaxed\" is no single point, but has each structure converged again in HSE06. At each charge DFT relaxed starting structures about the site, and for a full shell that stayed there a learned potential proposed more. The lowest form at the site was taken, which needn't be the lowest in the cell. Where hops were searched, it then settled, step by step, into any lower minimum that it reaches with its electrons kept, either over less than 0.2 eV or, if that minimum is no hop away, by a way no higher than its lowest hop. Values are for the settled form unless they say otherwise. A vacancy lies at that O site of the perfect film which is left over when all O are matched to those by the least movement, so it can move while trapped electrons stay on some of the same metals. An ionised one often settles at another site, and its main level then includes that move. Annealing, which wasn't done, would let an ionised one find lower sites and the glass close up further about it, and so raise its levels. A hop moves an O or H by over 1.5 Å to another site, or changes what an H is bonded to. It keeps any trapped electrons at every minimum and saddle on its way, and in r²SCAN has a barrier back of at least 0.15 eV. Its barrier is r²SCAN's highest saddle over the start, with no zero-point energy or correction for images. Where it has several, those within 0.1 eV of that one were tested too, and some lower ones, as where its prefactor is large. Its rate adds the waiting time over any of them that lengthens the wait by a quarter or more in some method. An untested one may still be the slowest. A rate is along that one way, and counts no time in any minimum but the start. A hop's end may fall further. A single hop may be undone, so these aren't the activation energies of diffusion. Climbing-image nudged elastic bands (NEBs) ran towards the likeliest neighbouring minima. A saddle was sought at each hump, and any that converged was relaxed down both sides, until saddles, or NEBs with no hump, joined the two ends, or a few rounds had run. The lowest hops found are given, with each sort of end in turn. Rates are from harmonic transition-state theory with quantum modes and no thermal expansion, times Skodje and Truhlar's tunnelling factor for a parabolic barrier. A prefactor is one saddle's rate divided by exp(−barrier/kT), so it includes the zero-point energy, which the barrier leaves out. Every method's rate has r²SCAN's prefactor, in which any other mode within 15 cm⁻¹ of zero counts as 15. The modes are the whole cell's, at the lower cutoff. Structures and charges are r²SCAN's. In, Ga and Zn count as bonded to O within 2.65, 2.35 and 2.5 Å, and to H within 2.45, 2.2 and 2.25. A bond to O is broken or made if it passes that by 0.15 Å on both sides. Coordinates are in Å from the O, the vacant site, the H or the middle of two H.", "film's_making": "The film is modelled by 7 cubic, periodic and stoichiometric cells of 156 atoms, with no surface and no hydrogen of their own. A learned potential cooled each from a melt, at 10 K/ps from 1,900 to 700 K, at no pressure. 1 more of this film's cells was dropped for beginning to crystallise. r²SCAN relaxed the cells to zero pressure, though a cube keeps a shear stress of about 1 GPa, and aged them: it put a vacancy (neutral, and +2) or a proton at each O, or a hydride beside each metal atom, relaxed, undid that and relaxed again, and kept any form that was over 0.04 eV lower with no O–O or metal–metal bond. A wider search can still find lower ones. A sputtered or ALD film isn't made so, and its structure may differ.", "known_errors": "At 34 sites r²SCAN's search was repeated with twice the effort and another seed. Of their 50 lowest barriers, 37 stayed within 0.05 eV. The rest moved by a median of 24%, and three several-fold, mostly as the defect began in another form. At the full cutoff and with opposite finite differences, 12 hops' r²SCAN prefactors moved by 0.08 of a decade (root mean square; 20%), but the harmonic approximation itself wasn't tested. Converged again in cells eight times as large, in r²SCAN at the lower cutoff, 61 barriers moved by 0.10 eV (root mean square; 12% of their mean), and most where the defect rearranges the film widely. Nine more had saddles whose filled level lay over r²SCAN's conduction edge or within 0.3 eV of it, and at least four of those ionised. Even with their electrons kept at the defect, the nine fell by 25% on average (17% in HSE06 at those structures), and two by over 75%. At the same structures, 31 r²SCAN barriers differed in VASP by 0.05 eV (root mean square; 6%). Against the RPA at the same structures, 36 barriers of defects with H were on average 12% lower in r²SCAN, and 7 to 8% in HSE06 and DD-PBE0, while HISS's scattered by 12%. For 24 of bare vacancies, the root mean square difference was 5% in HSE06 and DD-PBE0, 10% in r²SCAN and 14% in HISS. ", "lab_check": "We found no measured barrier or rate that is known to be this defect's, so these values are unchecked. Models of films' anneals and transistors' drift that were built on like calculations have missed their tests against measurements.", "cell": {"atoms": "In24 Zn48 O84", "side_Å": 12.48, "film's_density_g/cm³": 6.17}, "site": "cell 5, site 127 (Zn4), an O that was chosen at random, apart from its cell's others", "charges": [{"charge": "+2", "start": {"vacant_O_site_in_the_perfect_film": {"its_metals_(and_how_many_O_each_has)": "Zn at 1.92 Å (4 O), Zn at 1.95 Å (4 O), Zn at 1.97 Å (4 O), Zn at 1.99 Å (4 O)", "Bader_charge_e": -1.28, "electron's_potential_energy_over_the_mean_at_O_eV": -0.1}}, "search": "12 relaxations at neighbouring places, 37 NEBs and 35 saddles", "hops": [{"hop": "the vacancy moves", "saddles_on_the_way": 3, "at_the_highest": "a rearrangement on the way", "film's_change": {"furthest_move": "O by 2.18 Å", "move_over_0.5_Å": "4 O and 3 Zn", "bonds_broken": "3 In–O and 3 Zn–O", "bonds_made": "5 Zn–O"}, "saddle": {"its_unstable_mode_moves_most": "O", "moving_O's_metals": "Zn at 1.80 Å (3 O), Zn at 1.88 Å (4 O), In at 2.16 Å (6 O)", "atoms_within_3.5_Å_of_the_moving_O_xyz": "O 0.00 0.00 0.00; Zn 1.01 -0.59 -1.36; Zn -1.67 -0.71 0.47; In 0.54 1.25 1.68; O -1.67 0.71 1.95; O 2.36 1.60 0.42; Zn -1.11 2.06 -1.78; O 1.80 -0.29 2.57; O -2.82 -0.86 -1.21; Zn 1.43 -2.05 2.05; O 1.03 -2.46 -1.87; O -0.35 3.07 1.14; O 1.70 0.12 -2.98", "imaginary_wavenumber_cm⁻¹": 116}, "end": {"metals_about_the_emptied_site": "In2Zn2"}, "end_over_the_start_eV": {"r²SCAN": -0.93, "HSE06": -1.06, "DD-PBE0": -1.06, "HISS": -1.04, "HSE06, relaxed": -1.07}, "barrier_eV": {"r²SCAN": 0.62, "HSE06": 0.63, "DD-PBE0": 0.63, "HISS": 0.67, "HSE06, relaxed": 0.62}, "barrier's_range_across_methods": {"eV": 0.06, "percent_of_their_mean": 9}, "zero-point_change_eV": -0.01, "rates": {"100 °C": {"prefactor_THz": 23.0, "log10_of_the_rate_per_second": {"r²SCAN": 5.0, "HSE06": 4.8, "DD-PBE0": 4.8, "HISS": 4.3, "HSE06, relaxed": 5.0}, "range_in_decades": 0.8}, "250 °C": {"prefactor_THz": 24.0, "log10_of_the_rate_per_second": {"r²SCAN": 7.4, "HSE06": 7.3, "DD-PBE0": 7.3, "HISS": 6.9, "HSE06, relaxed": 7.4}, "range_in_decades": 0.6}, "400 °C": {"prefactor_THz": 25.0, "log10_of_the_rate_per_second": {"r²SCAN": 8.8, "HSE06": 8.6, "DD-PBE0": 8.7, "HISS": 8.3, "HSE06, relaxed": 8.7}, "range_in_decades": 0.4}}}, {"hop": "the vacancy moves", "saddles_on_the_way": 3, "film's_change": {"furthest_move": "O by 2.08 Å", "move_over_0.5_Å": "3 O and 3 Zn", "bonds_broken": "1 In–O and 4 Zn–O", "bonds_made": "5 Zn–O"}, "saddle": {"its_unstable_mode_moves_most": "O", "moving_O's_metals": "Zn at 1.84 Å (3 O), Zn at 2.07 Å (4 O), In at 2.21 Å (6 O)", "atoms_within_3.5_Å_of_the_moving_O_xyz": "O 0.00 0.00 0.00; Zn -0.49 -1.75 0.23; Zn 1.47 0.66 -1.29; In -1.35 1.75 -0.04; O 0.43 2.28 -1.16; Zn 1.67 1.31 1.57; O 2.80 0.54 0.21; Zn -0.97 -0.14 -2.87; O -2.20 0.89 -1.97; O -1.40 1.93 2.27; O -2.22 -2.49 0.78; In -0.76 0.20 3.37; O 0.46 -3.31 0.89", "imaginary_wavenumber_cm⁻¹": 95}, "end": {"metals_about_the_emptied_site": "In2Zn2"}, "end_over_the_start_eV": {"r²SCAN": 0.32, "HSE06": 0.34, "DD-PBE0": 0.34, "HISS": 0.39}, "barrier_eV": {"r²SCAN": 0.74, "HSE06": 0.78, "DD-PBE0": 0.78, "HISS": 0.89, "HSE06, relaxed": 0.76}, "barrier's_range_across_methods": {"eV": 0.15, "percent_of_their_mean": 19}, "zero-point_change_eV": -0.02, "other_saddles_that_slow_it": [{"over_r²SCAN's_highest_eV": {"r²SCAN": -0.12, "HSE06": -0.14, "DD-PBE0": -0.14, "HISS": -0.21}, "imaginary_wavenumber_cm⁻¹": 116, "zero-point_change_eV": -0.01, "prefactor_THz": {"100 °C": 23.0, "250 °C": 24.0, "400 °C": 25.0}}], "rates": {"100 °C": {"prefactor_THz": 56.0, "log10_of_the_rate_per_second": {"r²SCAN": 3.8, "HSE06": 3.2, "DD-PBE0": 3.2, "HISS": 1.8, "HSE06, relaxed": 3.4}, "range_in_decades": 2.0}, "250 °C": {"prefactor_THz": 55.0, "log10_of_the_rate_per_second": {"r²SCAN": 6.6, "HSE06": 6.2, "DD-PBE0": 6.2, "HISS": 5.2, "HSE06, relaxed": 6.3}, "range_in_decades": 1.4}, "400 °C": {"prefactor_THz": 55.0, "log10_of_the_rate_per_second": {"r²SCAN": 8.1, "HSE06": 7.8, "DD-PBE0": 7.8, "HISS": 7.1, "HSE06, relaxed": 7.9}, "range_in_decades": 1.0}}, "notes": ["At the end, relaxing in HSE06 led to another structure, with a move of 1.0 Å, so that has no value.", "Its rates count the other saddle given too, while the barrier and the prefactor beside them are those of r²SCAN's highest alone. A height over it is from single points at both saddles, as the search left them, with spin tested only at a narrow gap. Relaxed HSE06 takes HSE06's."]}, {"hop": "the vacancy moves", "saddles_on_the_way": 1, "film's_change": {"furthest_move": "O by 1.99 Å", "move_over_0.5_Å": "2 O and 1 Zn", "bonds_broken": "1 In–O and 2 Zn–O", "bonds_made": "2 Zn–O"}, "saddle": {"its_unstable_mode_moves_most": "O", "moving_O's_metals": "Zn at 1.81 Å (3 O), Zn at 1.93 Å (4 O), Zn at 2.22 Å (4 O), In at 2.46 Å (6 O)", "atoms_within_3.5_Å_of_the_moving_O_xyz": "O 0.00 0.00 0.00; Zn -0.15 -0.07 -1.80; Zn 0.19 -1.26 1.45; Zn 2.05 0.80 -0.23; In -0.49 1.95 1.41; O 0.64 0.43 2.45; O 1.10 2.43 0.08; Zn -2.94 0.00 0.08; O -0.24 -1.90 -2.45; O -2.59 1.35 1.36; O -1.55 -2.18 1.98; O 0.37 0.85 -3.36", "imaginary_wavenumber_cm⁻¹": 90}, "end": {"metals_about_the_emptied_site": "InZn3"}, "end_over_the_start_eV": {"r²SCAN": 0.25, "HSE06": 0.23, "DD-PBE0": 0.23, "HISS": 0.19, "HSE06, relaxed": 0.23}, "barrier_eV": {"r²SCAN": 0.81, "HSE06": 0.78, "DD-PBE0": 0.78, "HISS": 0.77, "HSE06, relaxed": 0.77}, "barrier's_range_across_methods": {"eV": 0.04, "percent_of_their_mean": 5}, "zero-point_change_eV": 0.0, "rates": {"100 °C": {"prefactor_THz": 13.0, "log10_of_the_rate_per_second": {"r²SCAN": 2.2, "HSE06": 2.6, "DD-PBE0": 2.6, "HISS": 2.7, "HSE06, relaxed": 2.7}, "range_in_decades": 0.5}, "250 °C": {"prefactor_THz": 14.0, "log10_of_the_rate_per_second": {"r²SCAN": 5.4, "HSE06": 5.7, "DD-PBE0": 5.7, "HISS": 5.7, "HSE06, relaxed": 5.7}, "range_in_decades": 0.3}, "400 °C": {"prefactor_THz": 15.0, "log10_of_the_rate_per_second": {"r²SCAN": 7.1, "HSE06": 7.4, "DD-PBE0": 7.3, "HISS": 7.4, "HSE06, relaxed": 7.4}, "range_in_decades": 0.3}}}]}, {"charge": "0", "start": {"vacant_O_site_in_the_perfect_film": {"its_metals_(and_how_many_O_each_has)": "Zn at 1.92 Å (4 O), Zn at 1.95 Å (4 O), Zn at 1.97 Å (4 O), Zn at 1.99 Å (4 O)", "Bader_charge_e": -1.28, "electron's_potential_energy_over_the_mean_at_O_eV": -0.1}, "trapped_electrons": {"of_the_highest_filled_level": "Zn with 3 O has 15% (and gains 0.41 e), Zn with 3 O has 13% (and gains 0.38 e), Zn with 3 O has 12% (and gains 0.34 e)", "closest_of_those_metals": "Zn–Zn at 2.48 Å, against 2.86 in the perfect film"}}, "search": "13 relaxations at neighbouring places, 16 NEBs and 16 saddles", "ionising": "It can give electrons to the conduction band. In r²SCAN the lowest such way found has its top 0.40 eV over the start. That is only an upper bound, and has no rate, since the band lies well over its true edge at this k-point. That way is lower than any hop that was found at this charge, so in r²SCAN it would probably ionise first.", "hops": [{"hop": "the vacancy moves", "saddles_on_the_way": 1, "film's_change": {"furthest_move": "O by 3.41 Å", "move_over_0.5_Å": "2 O", "bonds_broken": "3 In–O and 1 Zn–O", "bonds_made": "1 In–O and 3 Zn–O"}, "saddle": {"its_unstable_mode_moves_most": "O", "moving_O's_metals": "Zn at 1.86 Å (3 O), Zn at 1.92 Å (4 O), Zn at 2.22 Å (4 O), In at 2.42 Å (5 O)", "atoms_within_3.5_Å_of_the_moving_O_xyz": "O 0.00 0.00 0.00; Zn -1.85 -0.04 0.17; Zn 0.93 1.05 1.31; Zn 0.02 -2.21 0.10; In 0.77 1.47 -1.77; O 2.31 1.22 -0.12; O -1.77 -1.86 -0.59; O 1.92 -2.04 -0.14; In -1.42 -0.70 -2.63; O -0.31 2.48 1.84; O -2.94 1.18 0.99; Zn 3.29 -0.48 -0.03", "imaginary_wavenumber_cm⁻¹": 192}, "end": {"trapped_electrons": {"of_the_highest_filled_level": "In with 4 O has 17% (and gains 0.64 e), Zn with 3 O has 9% (and gains 0.21 e), In with 5 O has 8% (and gains 0.33 e)", "closest_of_those_metals": "Zn–In at 2.84 Å, against 2.96 in the perfect film"}, "metals_about_the_emptied_site": "In3Zn"}, "end_over_the_start_eV": {"r²SCAN": -0.12, "HSE06": -0.21, "DD-PBE0": -0.21, "HISS": -0.26, "HSE06, relaxed": -0.2}, "barrier_eV": {"r²SCAN": 2.33, "HSE06": 2.54, "DD-PBE0": 2.58, "HISS": 2.96}, "barrier's_range_across_methods": {"eV": 0.63, "percent_of_their_mean": 24}, "zero-point_change_eV": -0.06, "rates": {"100 °C": {"prefactor_THz": 1200.0, "log10_of_the_rate_per_second": {"DD-PBE0": -19.8, "HISS": -24.9}, "range_in_decades": 5.1}, "250 °C": {"prefactor_THz": 1100.0, "log10_of_the_rate_per_second": {"DD-PBE0": -9.9, "HISS": -13.5}, "range_in_decades": 3.7}, "400 °C": {"prefactor_THz": 1000.0, "log10_of_the_rate_per_second": {"DD-PBE0": -4.3, "HISS": -7.2}, "range_in_decades": 2.8}}, "notes": ["At the saddle, in r²SCAN and HSE06, the highest filled level lies over the conduction edge or within 0.3 eV of it, so in a larger cell the band may take its electrons.", "At the saddle, relaxing in HSE06 led to another structure, with a move of 0.7 Å, so that has no value.", "Its prefactor is unusually large, as the modes are much softer at the saddle. The harmonic rate may be too high."]}]}], "note_on_the_runs": "A run of rough relaxations has up to four, with the time of all and the steps of the longest.", "run_times": ["rough r²SCAN relaxations of a search, in our DFT code, 7 runs (155 atoms): 46 to 320 s each on 8 vCPUs (AMD EPYC).", "rough r²SCAN bands, with their saddles and descents, in our DFT code, 53 runs (155 atoms): 100 to 1,612 s each on 8 vCPUs (AMD EPYC, Intel Xeon).", "r²SCAN saddle search and single point, in our DFT code, 5 runs (155 atoms): 174 to 1,682 s each on 8 vCPUs (AMD EPYC, Intel Xeon).", "single points in HSE06, DD-PBE0, HISS, with the search for lower states, in our DFT code, 8 runs (155 atoms): 36 to 92 s each on one H100.", "HSE06 saddle search and single point, in our DFT code, 4 runs (155 atoms): 35 to 51 s each on one H100.", "r²SCAN relaxation and single point, in our DFT code, 4 runs (155 atoms): 163 to 961 s each on 8 vCPUs (AMD EPYC, Intel Xeon).", "HSE06 relaxation and single point, in our DFT code, 4 runs (155 atoms): 19 to 25 s each on one H100.", "the whole cell's rough r²SCAN force constants, by finite differences, in our DFT code, 4 runs (155 atoms): 154 to 162 s each on one H100.", "the whole cell's rough r²SCAN force constants, by finite differences, in our DFT code, 2 runs (155 atoms): 7,691 to 33,909 s each on 4 vCPUs (AMD EPYC, Intel Xeon).", "single points in r²SCAN, HSE06, DD-PBE0, HISS, with the search for lower states, in our DFT code, 2 runs (155 atoms): 42 to 73 s each on one H100."]}